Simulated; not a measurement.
{"property": "nucleation of a metal on a surface: a small cluster, flat against heaped", "metal": "Ag", "atoms": 5, "substrate": "W(110)", "series": ["Ag clusters on W(110), by the number of atoms", "Clusters of 5 atoms on W(110), by the metal", "Clusters of 5 Ag atoms, by the substrate"], "slab": "The slab was cut from the bulk crystal, and its lowest 48 atoms are held. Its cell has 96 atoms.", "method": "Plane-wave PAW DFT, with a dipole correction, a 3×3 k-mesh and 0.15 eV of Gaussian smearing, from which the energies are extrapolated to none. r²SCAN+rVV10 (cutoff 450 eV) chose the structures. RPBE (420 eV) and PBEsol (420 eV) relaxed those again wherever they give a value, with no wider search. Each of these has its own lattice constant. In the DFT code each final energy had a search for lower electronic states with collinear spins, which doesn't try every magnetic order. There is no spin–orbit, zero-point or thermal term, and no vibrations were calculated. The free atom is in each method's lowest state, which needn't be the real atom's.", "search": "The learned potentials PET-MAD-S v1.6.0 and PET-OMat-S v1.0.0 (with D3) relaxed 200 random, grown and altered starts, and any that split or came within 4.3 Å of its periodic image was dropped. r²SCAN+rVV10 at 450 eV on a 2×2 k-mesh shifted off Γ began to relax 19 of their low structures, and went on with 8, of which 4 had the full settings. A potential also chose some of the relaxations' steps, but every structure here ends on DFT's own forces (at most 0.06 eV/Å, or 0.08 in the other relaxed methods).", "definitions": "A cluster is heaped if an atom sits on top of others, or stands over 1.2 Å above one and clearly further from the slab, so an upright one counts. Any other is called flat, and can be tilted, puckered or even three-dimensional. Either may be a saddle. One under which a bond of the slab has parted counts apart, as reacted. Reactions, alloying and defects weren't searched for. But for their difference, the energies are of the lower of flat and heaped, and a positive binding is a gain.", "known_errors": "This method missed our own marks against measurements. In r²SCAN+rVV10, dimers' binding on metals had a median error of 47% (0.09 eV; always guessing the measured median gives 34%), too strong in 6 of 14, with the right sign in 10 of 11 changes over 0.1 eV. Lone atoms' binding, nearly all on metals, had a median error of 26% (0.53 eV; always guessing the measured median gives 15%), too strong in 21 of 26, with the right sign in 48 of 62 changes over 0.1 eV. Whether the flat cluster of six is the lower gave the observed wetting in 50 of 59 pairs, and wrongly said 'wets' in 9 and 'does not wet' in 0, while guessing that metals alone are wetted gets 50. No nitride, silica or passivated face was among these. A search of twice the effort from another seed, on 25 random pairs of this sort, ended over 0.1 eV lower for 8 of 129 structures and as much higher for 1 (by at most 1.2 eV, or 11% of that one's binding against free atoms). It found 6 forms that the first hadn't, and missed 3. With a denser mesh (and a metal one layer thicker) or a wider sheet, the binding per atom of 12 clusters of four against free atoms moved by at most 0.09 eV (2%). Heaped less flat moved by at most 0.11 eV (10% of its mean size), but for one case whose new search missed the lowest heap, by 2.0 eV.", "energies_eV": {"heaped less flat, for the whole cluster (positive if flat is lower)": {"r²SCAN+rVV10": 0.89, "RPBE": 0.68, "PBEsol": 0.88}, "binding per atom, against lone adatoms": {"r²SCAN+rVV10": 0.12, "RPBE": 0.01, "PBEsol": 0.14}, "binding of the last atom, against a lone adatom": {"r²SCAN+rVV10": 0.18, "RPBE": 0.02, "PBEsol": 0.22}, "energy per atom over the bulk metal": {"r²SCAN+rVV10": -0.11, "RPBE": -0.31, "PBEsol": -0.16}, "binding per atom, against free atoms": {"r²SCAN+rVV10": 3.29, "RPBE": 2.33, "PBEsol": 3.25}, "binding against two clusters, of 3 and 2 atoms": {"r²SCAN+rVV10": 0.26, "RPBE": 0.02, "PBEsol": 0.32}}, "agreement_on_the_sign": {"heaped less flat, for the whole cluster (positive if flat is lower)": "all 3 methods agree", "binding per atom, against lone adatoms": "too close to tell, as a value is within 0.04 eV of zero"}, "structures_in_r²SCAN+rVV10": {"surface_cell_ang": [[10.95, -7.74], [7.3, 10.33]], "flat": {"shape": "planar", "raised_atoms": 0, "distances_between_neighbours_ang": [2.85, 2.87, 2.91, 2.91, 2.92, 3.01, 3.02], "each_atom's_nearest_in_the_slab_ang": ["W 2.75, W 2.85, W 3.10", "W 2.73, W 2.82, W 3.04", "W 2.70, W 2.81", "W 2.71, W 2.84", "W 2.76, W 2.77, W 2.94"], "heights_over_the_clean_slab's_highest_atom_but_H_ang": [2.3, 2.27, 2.24, 2.26, 2.25], "largest_move_of_a_slab_atom_but_H_ang": 0.06, "bader_charge_e": -0.95, "atoms'_Hirshfeld_moments_muB": [0.0, 0.0, 0.0, 0.0, 0.0], "moment_of_the_cell_muB": 0.0, "work_function_eV": 4.35, "binding_within_the_cluster_lifted_off_and_frozen_eV": 6.34, "binding_of_that_frozen_cluster_to_the_slab_eV": 10.09, "distance_to_its_periodic_image_ang": 8.4, "atoms_from_its_middle_ang": ["Ag 0.93 0.41 0.04", "Ag -1.96 0.71 0.00", "Ag -0.09 3.09 -0.02", "Ag -0.89 -1.99 0.00", "Ag 2.02 -2.22 -0.01"], "nearest_slab_atoms_ang": ["W -0.95 1.85 -2.27", "W -0.04 -0.76 -2.26", "W 0.85 -3.37 -2.24", "W 2.72 -0.71 -2.22", "W 0.89 4.46 -2.27", "W -2.81 -0.78 -2.23", "W -1.89 -3.37 -2.27", "W 1.81 1.88 -2.24", "W 3.61 -3.33 -2.23", "W -3.70 1.83 -2.23", "W -1.87 4.43 -2.23"]}, "heaped": {"shape": "three-dimensional", "raised_atoms": 1, "distances_between_neighbours_ang": [2.67, 2.67, 2.87, 2.87, 2.87, 2.87, 3.04, 3.04, 3.42], "each_atom's_nearest_in_the_slab_ang": ["W 2.80, W 2.80, W 3.11", "W 2.71, W 2.80", "W 4.27", "W 2.71, W 2.80", "W 2.80, W 2.80, W 3.09"], "heights_over_the_clean_slab's_highest_atom_but_H_ang": [2.3, 2.23, 4.28, 2.23, 2.3], "largest_move_of_a_slab_atom_but_H_ang": 0.06, "bader_charge_e": -0.77, "atoms'_Hirshfeld_moments_muB": [0.0, 0.0, 0.0, 0.0, 0.0], "moment_of_the_cell_muB": 0.0, "work_function_eV": 4.41, "binding_within_the_cluster_lifted_off_and_frozen_eV": 6.17, "binding_of_that_frozen_cluster_to_the_slab_eV": 9.37, "distance_to_its_periodic_image_ang": 8.8, "atoms_from_its_middle_ang": ["Ag -1.88 1.33 -0.37", "Ag 0.99 1.39 -0.44", "Ag 0.00 0.00 1.61", "Ag -0.99 -1.39 -0.44", "Ag 1.88 -1.33 -0.37"], "nearest_slab_atoms_ang": ["W 1.84 2.64 -2.68", "W -1.88 -2.62 -2.68", "W -0.90 2.64 -2.64", "W -2.79 -0.03 -2.64", "W 2.75 0.05 -2.64", "W 0.87 -2.61 -2.63", "W -0.02 0.01 -2.66", "W 3.61 -2.56 -2.61", "W -3.65 2.58 -2.61"]}}, "lone_adatom": {"binding_against_the_free_atom_eV": {"r²SCAN+rVV10": 3.17, "RPBE": 2.31, "PBEsol": 3.11}, "in_r²SCAN+rVV10": {"each_atom's_nearest_in_the_slab_ang": ["W 2.72, W 2.72, W 3.10, W 3.10"], "heights_over_the_clean_slab's_highest_atom_but_H_ang": [2.19], "largest_move_of_a_slab_atom_but_H_ang": 0.04, "bader_charge_e": -0.19, "atoms'_Hirshfeld_moments_muB": [0.0], "moment_of_the_cell_muB": 0.0, "work_function_eV": 4.72}}, "free_atom's_unpaired_electrons": {"r²SCAN+rVV10": 1.0, "RPBE": 1.0, "PBEsol": 1.0}, "bulk_metal_cohesive_energy_eV": {"r²SCAN+rVV10": 3.17, "RPBE": 2.02, "PBEsol": 3.09}, "clean_slab_in_r²SCAN+rVV10": {"work_function_eV": 4.98}, "other_runs": "Those of the lone adatom, the clean slab and the other references are in this pair's record of two atoms, and each smaller cluster's in its own.", "run_times": ["search for a cluster's structures on the learned potential PET-MAD-S v1.6.0 (101 atoms): 399 s on 8 vCPUs (AMD EPYC).", "search for a cluster's structures on the learned potential PET-OMat-S v1.0.0 (101 atoms): 216 s on 8 vCPUs (AMD EPYC).", "r²SCAN+rVV10 points of a first look at a cluster (first steps chosen on PET-MAD-S v1.6.0, corrected to them), in the DFT code, 9 runs (101 atoms): 215 to 446 s each on 8 vCPUs (AMD EPYC, Intel Xeon).", "r²SCAN+rVV10 points of a first look at a cluster (first steps chosen on PET-OMat-S v1.0.0, corrected to them), in the DFT code, 10 runs (101 atoms): 149 to 434 s each on 8 vCPUs (AMD EPYC, Intel Xeon).", "r²SCAN+rVV10 points that relax a cluster, with the search for lower states (first steps chosen on PET-MAD-S v1.6.0, corrected to them), in the DFT code, 2 runs (101 atoms): 548 to 603 s each on 32 vCPUs (AMD EPYC, Intel Xeon).", "r²SCAN+rVV10 points that relax a cluster, with the search for lower states (first steps chosen on PET-OMat-S v1.0.0, corrected to them), in the DFT code, 2 runs (101 atoms): 559 to 638 s each on 32 vCPUs (AMD EPYC, Intel Xeon).", "RPBE points that relax a cluster, with the search for lower states (first steps chosen on PET-MAD-S v1.6.0, corrected to them), in the DFT code, 2 runs (101 atoms): 286 to 289 s each on 32 vCPUs (AMD EPYC, Intel Xeon).", "PBEsol points that relax a cluster, with the search for lower states (first steps chosen on PET-MAD-S v1.6.0, corrected to them), in the DFT code, 2 runs (101 atoms): 143 to 161 s each on 32 vCPUs (AMD EPYC).", "r²SCAN+rVV10 single points of a cluster lifted off its slab, with the search for lower states, in the DFT code, 2 runs (5 atoms): 50 to 69 s each on 8 vCPUs (AMD EPYC)."]}